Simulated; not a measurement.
{"title": "Diffusion of Sn through NiSi₂, as an interstitial", "series": ["Guests in NiSi₂, between the sites", "Sn in silicides, between the sites"], "method": "Plane-wave PAW DFT in our DFT code, in a neutral periodic cell of the ideal crystal, of fixed size, at 0 K, with no zero-point energy or spin–orbit coupling. The learned potential PET-MAD-S 1.6 proposed starting structures, and gives none of the values. r²SCAN relaxed them with quicker settings: a 2×2×2 k-mesh, a smearing of 0.2 eV, coarser grids, larger cores for a host's late metals, and plane waves that fade out around 390 eV. r²SCAN's energies are single points at those structures, on a 5×5×5 mesh (interpolated from a coarser one) with that cutoff at 510 eV and a search for lower electronic and magnetic states, and are extrapolated from a smearing of 0.1 eV to none. PBEsol, RPBE and optB86b-vdW gave single points on the coarse mesh, with spin only where r²SCAN has moments and with those structures stretched to each one's own lattice, and take r²SCAN's correction for the mesh.", "search": "The potential found 13 forms and tried 70 paths between them. r²SCAN then made 21 relaxations, screened the saddles that could matter by single points, and made 9 climbing-image elastic bands, from bent starts. No saddle's vibrations were calculated. The search lets the guest push out a host atom that stays near, but adds no other defect to the ideal crystal. This is diffusion through the perfect lattice, while in a real film grain boundaries are often much faster.", "definitions": "The migration barrier is the highest saddle of the lowest path found on which the guest can travel without end, over the defect's lowest form. The highest saddle over the guest's own element is the solution energy plus the barrier. The guest comes from white (β) Sn. A relaxation volume is by how much the defect would swell a free crystal, and directions are on the conventional cell's three axes.", "known_errors": "Interstitials' barriers in compounds haven't been checked against measurements. In tests, a final mesh 1.6 times as dense moved 9 barriers by 0.01 eV on average (0.4% of their size, and 0.03 eV at most), and 21 vacancies' formation energies by 0.03 eV on average (1.4% of their size, and 0.13 eV at most). Cells of twice the size moved 14 barriers by 0.09 eV on average (3.0% of their size, and 0.39 eV at most), and 12 vacancies' formation energies by 0.07 eV on average (2.3% of their size, and 0.29 eV at most). VASP in our DFT code's place moved 7 barriers by 0.01 eV on average (0.3% of their size, and 0.02 eV at most), and 4 vacancies' formation energies by 0.01 eV on average (0.3% of their size, and 0.02 eV at most). The search can miss a lower path or form. Of 53 routes that a test searched again, twice as hard and with other potentials, 4 ended with a saddle or a resting form over 0.1 eV lower, and 2 with one that much higher, by up to 23% of the barrier. ", "host": {"name": "NiSi₂", "structure": "fluorite", "space_group": "Fm-3m (225)", "r²SCAN lattice constants, Å": [5.386, 5.386, 5.386], "r²SCAN bulk modulus, GPa": 161, "supercell": "192 sites, at least 15.23 Å from their images", "formation energy, eV per atom": {"r²SCAN": -0.35, "PBEsol": -0.45, "RPBE": -0.31, "optB86b-vdW": -0.33}, "r²SCAN mean Bader charges, e": {"Ni": -0.97, "Si": 0.49}, "r²SCAN chemical potentials, in eV from the pure elements'": {"Ni-rich (where Si vacancies cost nothing)": {"Ni": -0.71, "Si": -0.17}, "Si-rich": {"Ni": -1.05, "Si": 0.0}}}, "values": {"migration barrier, eV": {"r²SCAN": 2.03, "PBEsol": 1.92, "RPBE": 1.69, "optB86b-vdW": 1.71}, "solution energy, eV": {"r²SCAN": 5.79, "PBEsol": 5.06, "RPBE": 4.75, "optB86b-vdW": 4.93}, "highest saddle over the guest's own element, eV": {"r²SCAN": 7.82, "PBEsol": 6.97, "RPBE": 6.44, "optB86b-vdW": 6.64}, "directions": "That barrier is for travel in all three dimensions.", "agreement": "r²SCAN, PBEsol, RPBE and optB86b-vdW put the migration barrier from 1.69 to 2.03 eV, a spread of 17% of r²SCAN's value."}, "rates": {"about": "Each is log₁₀ of a rate in s⁻¹, as ν exp(−E/kT) with that functional's energy. ν is 3.1 THz, the frequency in a sine-shaped well of the limiting hop's r²SCAN height, length and mass. That leaves out the entropy and the number of equivalent hops, which can add two or more decades, and an error of 0.1 eV is 0.75 decades at 400 °C.", "one interstitial's passages over the highest saddle": {"100 °C": {"r²SCAN": -14.9, "PBEsol": -13.4, "RPBE": -10.3, "optB86b-vdW": -10.6}, "400 °C": {"r²SCAN": -2.7, "PBEsol": -1.8, "RPBE": -0.2, "optB86b-vdW": -0.3}, "800 °C": {"r²SCAN": 3.0, "PBEsol": 3.5, "RPBE": 4.6, "optB86b-vdW": 4.5}}}, "the lowest form, in r²SCAN": {"form": "The guest is on a site of Si, 0.17 Å from its centre. An atom of Si (3.7 Å from the guest) lies off the sites, 2.21 Å from an atom of Si.", "guest's nearest atoms' distances, Å": {"Ni": [2.49, 2.5, 2.51, 2.51], "Si": [2.76, 2.76, 2.81, 2.82, 2.82, 2.86]}, "guest's Bader charge, e": 0.56, "guest's Bader volume, Å³": 17.4, "guest's moment, μB": 0.0, "relaxation volume, Å³": 30.1, "atoms around the guest (x y z from it, Å)": "Ni 1.55 1.55 -1.18; Ni -1.56 -1.56 -1.16; Ni -1.43 1.37 1.54; Ni 1.37 -1.43 1.54; Si 2.76 -0.01 0.17; Si -0.01 2.76 0.17; Si -0.48 -0.48 -2.72; Si -0.05 -2.81 0.19; Si -2.81 -0.05 0.19; Si -0.03 -0.03 2.86"}, "the highest saddle, in r²SCAN": {"on a hop in which": "an atom of Si moves 2.46 Å, the guest moves 2.12 Å and an atom of Ni moves 1.83 Å", "guest's nearest atoms' distances, Å": {"Ni": [2.34, 2.92, 2.92], "Si": [2.5, 2.51, 2.51, 2.73, 3.01]}, "guest's Bader charge, e": 0.43, "guest's Bader volume, Å³": 18.1, "guest's moment, μB": 0.0, "relaxation volume, Å³": 38.0, "atoms around the guest (x y z from it, Å)": "Ni -0.71 -2.12 -0.71; Si 1.51 1.29 1.51; Si -2.31 0.61 0.77; Si 0.77 0.61 -2.31; Si 0.83 -2.47 0.83; Ni -0.79 1.89 2.07; Ni 2.08 1.89 -0.79; Si -2.10 0.43 -2.10; Ni 2.08 -0.96 2.08; Si 0.59 3.27 0.59; Si -2.27 -2.40 0.76; Si 0.76 -2.40 -2.27"}, "path": {"about": "Energies here are r²SCAN's with the quicker settings, over form A, which is the lowest with the final ones. These hops can be repeated without end, and each round advances the guest by 2.69 Å along [1 0 0] on average.", "forms": {"A": {"energy, eV": 0.0, "form": "The guest is on a site of Si, 0.17 Å from its centre. An atom of Si (3.7 Å from the guest) lies off the sites, 2.21 Å from an atom of Si."}, "B": {"energy, eV": 0.22, "form": "The guest is on a site of Si, 0.02 Å from its centre. An atom of Si (2.9 Å from the guest) lies off the sites, 2.21 Å from an atom of Si."}, "C": {"energy, eV": 1.06, "form": "The guest is on a site of Ni, 0.46 Å from its centre. An atom of Ni (2.4 Å from the guest) lies off the sites, 2.25 Å from an atom of Si."}}, "hops": [{"from": "B", "to": "C", "in which": "an atom of Si moves 2.46 Å, the guest moves 2.12 Å and an atom of Ni moves 1.83 Å", "top, eV": 2.03}, {"from": "C", "to": "B", "in which": "an atom of Si moves 2.46 Å, the guest moves 2.12 Å and an atom of Ni moves 1.83 Å", "top, eV": 2.03}, {"from": "B", "to": "A", "in which": "an atom of Si moves 2.26 Å and an atom of Si moves 2.05 Å", "top, eV": 0.61}, {"from": "A", "to": "B", "in which": "an atom of Si moves 2.26 Å and an atom of Si moves 2.05 Å", "top, eV": 0.61}]}, "run_times": ["r²SCAN relaxation of the perfect supercell, in our DFT code (192 atoms): 103 s on 16 vCPUs (AMD EPYC).", "r²SCAN single points at the full cutoff, on the fine mesh with a search for lower electronic states, and on the coarse mesh, in our DFT code, 3 runs (192 to 193 atoms): 70 to 75 s each on one H100.", "single points in PBEsol, RPBE, optB86b-vdW, in our DFT code, 2 runs (192 to 193 atoms): 13 to 26 s each on one H100.", "relaxations of a reference crystal or molecule in each functional, in our DFT code, 8 runs (1 to 8 atoms): 6 to 29 s each on 8 vCPUs (AMD EPYC).", "a search for forms and paths with the learned potential PET-MAD-S 1.6, which only proposes structures, 2 runs (193 atoms): 3,066 to 5,115 s each on 16 vCPUs (AMD EPYC, Intel Xeon).", "a stretch of the search for the lowest path, which is many r²SCAN relaxations and elastic bands, in our DFT code (193 atoms): 444 s on one H100."]}